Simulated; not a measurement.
{"formula": "PbGa2O5", "space_group": "Cmcm", "property": "orbital make-up of the electronic states", "method": {"name": "r²SCAN, with Löwdin's projections of the states", "program": "our DFT code", "known_error": "In our tests on 61 crystals, our DFT code and VASP agreed within 0.05 eV on a centre and 1 point on a share nine times in ten, but another choice of orbitals often changes a share by 10 to 60% of itself, and typically moves a centre by 0.1 eV, or by 0.3 for an early metal's d and 0.7 for a metal's p."}, "notes": ["Our DFT code projects the states on free atoms' orbitals, made orthogonal by Löwdin's method, and our own script averages over energy, so counts and shares are approximate.", "A shell's centre is the mean energy of the middle 80% of its filled states, over all its element's atoms, and its marks are the means around their 10% and 90% points. Its count includes its share of the bonds, so a formally empty shell has one too.", "What a shell has below the lowest energy that is counted, as in the 2s bands of N, O and F, is left out, so its count can be short.", "Energies are from the valence-band top, and states are counted down to −12 eV, or −17 for Pb 6s and Ga 4s. A shell may have gaps between its marks, so its centre is a mean and needn't be a level. Weight in a distant band can pull a mark far out, and the centre too.", "The shares of the highest filled and the lowest empty state are means over any states that are degenerate with them. Those within 0.3 eV can differ, since a flatter band nearby can outweigh that state.", "The rest of the states lies in shells that aren't named, such as most elements' outer s, or in no orbital, as between the atoms.", "These states are calculated without spin–orbit coupling, which would split Pb 6p.", "The remaining notes are on the crystal's structure and ground state.", "The gap in r²SCAN is typically 20 to 30% too narrow, by our tests."], "structure": {"cell": {"a": 3.731, "b": 10.112, "c": 10.578}, "sites": [["Pb", "4c", 0, 0.1845, 0.25], ["Ga", "8f", 0, 0.136, 0.5536], ["O", "4c", 0, 0.7851, 0.25], ["O", "8f", 0, 0.0432, 0.107], ["O", "8f", 0, 0.3069, 0.0653]], "relaxed_in": "r²SCAN", "starting_structure": "a guess, made by putting other elements into a known structure and scaling its cell"}, "values": {"filled_shells": {"Pb 6s": {"electrons_per_atom": 0.9, "centre_eV": -6.99, "lower_mark_eV": -8.0, "upper_mark_eV": -4.4}, "Pb 6p": {"electrons_per_atom": 0.9, "centre_eV": -3.26, "lower_mark_eV": -4.8, "upper_mark_eV": -1.4}, "Ga 4s": {"electrons_per_atom": 0.5, "centre_eV": -5.38, "lower_mark_eV": -7.2, "upper_mark_eV": -3.1}, "Ga 4p": {"electrons_per_atom": 0.7, "centre_eV": -3.11, "lower_mark_eV": -4.7, "upper_mark_eV": -1.4}, "O 2p": {"electrons_per_atom": 4.9, "centre_eV": -2.08, "lower_mark_eV": -5.3, "upper_mark_eV": -0.4}}, "shares_within_0.3_eV_of_the_valence_band_top_percent": {"O 2p": 96, "the rest": 3}, "shares_within_0.3_eV_of_the_conduction_band_bottom_percent": {"Pb 6s": 30, "O 2p": 28, "Ga 4s": 19, "Ga 4p": 2, "Pb 6p": 1, "the rest": 20}, "shares_of_the_highest_filled_state_percent": {"O 2p": 95, "the rest": 4}, "shares_of_the_lowest_empty_state_percent": {"Pb 6s": 32, "Ga 4s": 24, "O 2p": 22, "the rest": 22}}, "ground_state": {"method": "r²SCAN", "program": "our DFT code", "energy_above_hull_meV_per_atom": 92, "magnetic_order": "none"}, "run_times": {"this_property": ["Our DFT code, r²SCAN single point with density of states (16 atoms, 147 k-points, 1,536-point k-mesh for the density of states): 56 s on 16 vCPUs (Intel Xeon)."]}}